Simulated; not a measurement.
{"title": "Diffusion of He through NbO-type WN, as an interstitial", "series": ["He in conducting nitrides, between the sites", "Light impurities in NbO-type WN, between the sites"], "method": "Plane-wave PAW DFT in VASP 6.6.1, in a neutral periodic cell of the ideal crystal, of fixed size, with no spin–orbit coupling. The supercells have no spin, though PBEsol tested the guest's main structures for a moment. The learned potentials PET-MAD-S 1.6 and PET-OMAD-S 1.0 proposed structures and shaped the optimiser's steps, and give none of the values. r²SCAN relaxed them with quicker settings: a coarse 2×2×2 k-mesh, a smearing of 0.2 eV, a cutoff of 400 eV, and softer PAW datasets, some with fewer semicore shells. Those also gave the guest's force constants, by central differences with the host held still. Its final energies are single points at 500 eV, with the recommended or harder datasets, on a 5×5×5 mesh in the coarse mesh's density (Harris's energy), extrapolated from a smearing of 0.1 eV to none. For those each structure was given any symmetry that it had within 0.1 Å, and stretched to those datasets' lattice, which was relaxed at 800 eV. r²SCAN+rVV10, PBEsol and RPBE gave single points at those structures on the coarse mesh, stretched to each one's own lattice (for r²SCAN+rVV10 only to first order, by the pressure), and take r²SCAN's correction for the mesh and its force constants. Each relaxed its own gases and elements.", "search": "Between them the potentials found 12 forms and tried 73 paths. r²SCAN's runs on those that could matter numbered 37 for single points, 3 for relaxations and 8 for searches for saddles. Each new saddle that converged was followed down to its ends. Twenty random cases were searched again, harder and from another seed but with the same potentials. They gave no path that was over 0.02 eV (1%) lower. The guest may push out a host atom that stays near, but the crystal has no other defect. In a real film, grain boundaries are often much faster than the lattice.", "definitions": "A migration barrier is the highest saddle of the lowest path found on which the guest can travel without end in those directions, over its lowest form. Directions are on the conventional cell's three axes. The diffusivity is a lone interstitial's, from harmonic transition-state theory for each hop found, summed over the crystal's network of them. It counts only the guest's own vibrations, and leaves out the host's, tunnelling, recrossing, expansion, melting and changes of phase. The theory fails where a barrier is under a few kT, and an error of 0.1 eV is 0.75 decades at 400 °C. The activation energy and D₀ are those of the tangent to ln D against 1/kT. The permeability is the interstitials' steady flux times a film's thickness, with 1 bar of each named gas on one side and no guest on the other. It assumes a dilute solution, surfaces in equilibrium with the gases, and that no compound of the guest forms, so under a reactive gas it's only a coefficient, to be scaled down to the guest's real activity. A relaxation volume is the defect's swelling of the crystal at a fixed shape: the rise in the cell's pressure times its volume, over the bulk modulus for an even scaling of the perfect crystal. A free crystal's can differ much where the crystal is anisotropic or its atoms shift under pressure, and a small one even in sign. The strain energy is roughly what the even swelling would release, and hasn't been taken off.", "known_errors": "We found no sound measurement for this sort of guest and host, so these values are unchecked. In tests, a still finer mesh moved barriers by up to 0.04 eV (3%) in eight cases, harder datasets at 600 eV by up to 0.01 eV (1%) in six, and a self-consistent density by as much in five. The fine mesh's own correction can be 0.2 eV (about 10%), so the path that the coarse one chose may not be quite the lowest. The cell's size wasn't tested. Relaxation volumes come from the coarse mesh, and were up to 12% off for five interstitials, and probably about 20% for copper's vacancy, though one doubtful test gave 50%. A hop that seemed to lie well under the highest had only one single point, which can miss its top.", "doubts": ["Some of these results are doubtful; see the notes after them."], "host": {"name": "NbO-type WN", "structure": "NbO type, which is rock salt with ordered vacancies on a quarter of both sites", "space_group": "Pm-3m (221)", "r²SCAN lattice constants, Å": [4.107, 4.107, 4.107], "r²SCAN bulk modulus, under a uniform stretch with no relaxation, GPa": 372, "supercell": "96 sites, about 12 Å or more from their images", "formation energy, eV per atom": {"r²SCAN": -0.45, "r²SCAN+rVV10": -0.51, "PBEsol": -0.54, "RPBE": -0.23}, "r²SCAN mean Bader charges, e": {"W": 1.46, "N": -1.46}}, "traps": "In r²SCAN, the W vacancy binds this guest by 0.26 eV. Such traps lower the effective diffusivity, but not the steady permeation by interstitials.", "values": {"migration barrier in all three dimensions, eV": {"static": {"r²SCAN": 5.2, "r²SCAN+rVV10": 5.36, "PBEsol": 5.22, "RPBE": 4.78}, "with zero-point energies": {"r²SCAN": 5.17, "r²SCAN+rVV10": 5.32, "PBEsol": 5.19, "RPBE": 4.74}}, "agreement": "r²SCAN, r²SCAN+rVV10, PBEsol and RPBE put the lowest static barrier from 4.78 to 5.36 eV, a spread of 11% of r²SCAN's value.", "diffusivity": {"log₁₀ D, with D in m²/s": {"100 °C": {"r²SCAN": -75.6, "r²SCAN+rVV10": -77.7, "PBEsol": -75.9, "RPBE": -69.9}, "400 °C": {"r²SCAN": -44.4, "r²SCAN+rVV10": -45.6, "PBEsol": -44.6, "RPBE": -41.2}, "800 °C": {"r²SCAN": -29.9, "r²SCAN+rVV10": -30.6, "PBEsol": -30.0, "RPBE": -27.9}}, "activation energy at 400 °C, eV": {"r²SCAN": 5.19, "r²SCAN+rVV10": 5.35, "PBEsol": 5.21, "RPBE": 4.77}, "log₁₀ D₀ at 400 °C, with D₀ in m²/s": {"r²SCAN": -5.5, "r²SCAN+rVV10": -5.5, "PBEsol": -5.5, "RPBE": -5.5}}, "log₁₀ of the permeability, in atoms m⁻¹ s⁻¹": {"under He": {"100 °C": {"r²SCAN": -75.4, "r²SCAN+rVV10": -76.5, "PBEsol": -73.8, "RPBE": -72.8}, "400 °C": {"r²SCAN": -34.7, "r²SCAN+rVV10": -35.2, "PBEsol": -33.8, "RPBE": -33.2}, "800 °C": {"r²SCAN": -15.8, "r²SCAN+rVV10": -16.1, "PBEsol": -15.2, "RPBE": -14.8}}}}, "the lowest form, in r²SCAN": {"form": "The guest lies 2.05 Å from the nearest site, which is one of N.", "guest's nearest atoms' distances, Å": {"N": [2.1, 2.1, 2.1, 2.1, 2.1, 2.1]}, "guest's Bader charge, e": -0.06, "guest's Bader volume, Å³": 4.0, "quanta of the guest's vibrations, meV": [88, 88, 88], "relaxation volume, Å³": 1.5, "strain energy of the fixed cell, eV": 0.0, "atoms around the guest (x y z from it, Å)": "N 0.00 -2.10 0.00; N 0.00 0.00 2.10; N -2.10 0.00 0.00; N 2.10 0.00 0.00; N 0.00 0.00 -2.10; N 0.00 2.10 0.00; W 0.00 -2.06 -2.06; W 2.06 -2.06 0.00; W 2.06 0.00 2.06; W -2.06 0.00 -2.06; W 0.00 2.06 2.06; W -2.06 2.06 0.00; W -2.06 -2.06 0.00; W 0.00 -2.06 2.06; W -2.06 0.00 2.06; W 2.06 0.00 -2.06; W 2.06 2.06 0.00; W 0.00 2.06 -2.06"}, "the highest saddle for travel in all three dimensions, in r²SCAN": {"on a hop in which": "an atom of N moves 2.89 Å", "form": "The guest lies 1.75 Å from the nearest site, which is one of N. Site with no atom of its own within 0.7 Å: N (1.8 Å from the guest). An atom of N (2.3 Å from the guest) lies off the sites, or shares one.", "guest's nearest atoms' distances, Å": {"N": [2.14, 2.14, 2.15, 2.15, 2.32, 2.34]}, "guest's Bader charge, e": -0.06, "guest's Bader volume, Å³": 4.7, "quanta of the guest's vibrations, meV": [47, 84, 86], "relaxation volume, Å³": 11.6, "strain energy of the fixed cell, eV": 0.14, "atoms around the guest (x y z from it, Å)": "N -2.12 0.02 -0.29; N -0.02 2.12 -0.29; N -0.07 -2.13 -0.32; N 2.13 0.07 -0.32; N -0.02 0.02 -2.32; N 1.12 -1.12 1.72; W 1.98 -1.98 -0.22; W -0.01 2.26 1.75; W -2.26 0.01 1.75; W 2.31 0.26 1.76; W -0.26 -2.31 1.76; W -2.08 2.08 -0.27; W -2.12 -2.04 -0.28; W 2.04 2.12 -0.28; W -0.04 -2.05 -2.35; W 2.05 0.04 -2.35; W -2.08 0.03 -2.35; W -0.03 2.08 -2.35"}, "path": {"about": "These hops can be repeated without end, with any steps between forms that differ by under 0.35 Å, which are taken to have no barrier and aren't listed. Energies here are r²SCAN's with the quicker settings, which can be 0.1 eV or more off, over form A, which is the lowest. A form with no energy wasn't fully relaxed in DFT, and its shape may be a learned potential's.", "forms": {"A": {"energy, eV": 0.0, "form": "The guest lies 2.05 Å from the nearest site, which is one of N.", "guest's nearest atoms' distances, Å": {"N": [2.1, 2.1, 2.1, 2.1, 2.1, 2.1]}}, "B": {"energy, eV": null, "form": "The guest lies 1.96 Å from the nearest site, which is one of N. Site with no atom of its own within 0.7 Å: N (2.0 Å from the guest). An atom of N (3.5 Å from the guest) lies off the sites, or shares one.", "guest's nearest atoms' distances, Å": {"N": [2.1, 2.1, 2.1, 2.1, 2.16]}}, "C": {"energy, eV": null, "form": "The guest lies 0.73 Å from the nearest site, which is one of N. Site with no atom of its own within 0.7 Å: N (0.7 Å from the guest). An atom of N (2.7 Å from the guest) lies off the sites, or shares one.", "guest's nearest atoms' distances, Å": {"W": [2.14, 2.25, 2.46, 2.54], "N": [2.3, 2.35, 2.56, 2.63, 2.72]}}}, "hops": [{"from": "A", "to": "B", "in which": "an atom of N moves 2.89 Å", "top, eV": 5.22}, {"from": "B", "to": "C", "top, eV": null, "note": "No saddle was shown to join these forms. The path is a learned potential's or a straight one, which DFT checked only by single points."}, {"from": "C", "to": "C", "top, eV": null, "note": "No saddle was shown to join these forms. The path is a learned potential's or a straight one, which DFT checked only by single points."}, {"from": "C", "to": "B", "top, eV": null, "note": "No saddle was shown to join these forms. The path is a learned potential's or a straight one, which DFT checked only by single points."}, {"from": "B", "to": "A", "in which": "an atom of N moves 2.89 Å", "top, eV": 5.22}]}, "notes_on_the_results": {"doubts": ["At a limiting saddle it's mostly the host's atoms that move, so its prefactor assumes a quantum of 20 meV for them.", "So high a barrier has many rival paths, and may be too high."]}, "run_times": ["a perfect crystal, relaxed in r²SCAN in VASP, 3 runs (1 to 6 atoms): 75 to 415 s each on 32 vCPUs (AMD EPYC).", "a perfect crystal, relaxed in PBEsol in VASP, 2 runs (1 to 6 atoms): 55 to 109 s each on 32 vCPUs (AMD EPYC).", "a perfect crystal, relaxed in RPBE in VASP, 2 runs (1 to 6 atoms): 168 to 188 s each on 32 vCPUs (AMD EPYC).", "a perfect crystal, relaxed in r²SCAN+rVV10 in VASP, 2 runs (1 to 6 atoms): 73 to 269 s each on 32 vCPUs (AMD EPYC).", "a reference gas, relaxed in r²SCAN in VASP, with its vibrations, 2 runs (1 to 2 atoms): 48 to 351 s each on 16 vCPUs (AMD EPYC).", "a reference gas, relaxed in PBEsol in VASP, with its vibrations, 2 runs (1 to 2 atoms): 33 to 131 s each on 16 vCPUs (AMD EPYC).", "a reference gas, relaxed in RPBE in VASP, with its vibrations, 2 runs (1 to 2 atoms): 43 to 185 s each on 16 vCPUs (AMD EPYC).", "a reference gas, relaxed in r²SCAN+rVV10 in VASP, with its vibrations, 2 runs (1 to 2 atoms): 65 to 1,448 s each on 16 vCPUs (AMD EPYC).", "single points in r²SCAN and r²SCAN+rVV10 in VASP, with Bader charges by critic2, and r²SCAN's levels on the fine mesh, 3 runs (96 to 97 atoms): 1,518 to 5,492 s each on 32 vCPUs (AMD EPYC, Intel Xeon).", "a PBEsol single point in VASP, on the coarse mesh, 3 runs (96 to 97 atoms): 477 to 714 s each on 16 vCPUs (AMD EPYC).", "a RPBE single point in VASP, on the coarse mesh, 3 runs (96 to 97 atoms): 860 to 1,221 s each on 16 vCPUs (AMD EPYC, Intel Xeon).", "a search for forms and paths with the learned potential PET-MAD-S 1.6, which only proposes structures (97 atoms): 706 s on 8 vCPUs (Intel Xeon).", "a search for forms and paths with the learned potential PET-OMAD-S 1.0, which only proposes structures (97 atoms): 420 s on 8 vCPUs (Intel Xeon).", "the choice of the next runs, with any further paths from the learned potential PET-MAD-S 1.6, 20 runs: 2 to 428 s each on 4 vCPUs (AMD EPYC, Intel Xeon).", "a r²SCAN single point in VASP, to screen a proposed structure, 37 runs (97 atoms): 506 to 2,098 s each on 16 vCPUs (AMD EPYC, Intel Xeon).", "a r²SCAN relaxation in VASP, with the guest's force constants, 3 runs (97 atoms): 2,555 to 3,593 s each on 32 vCPUs (AMD EPYC, Intel Xeon).", "a r²SCAN search for a saddle in VASP, with the guest's force constants and a descent to its ends, 5 runs (97 atoms): 801 to 19,034 s each on 32 vCPUs (AMD EPYC, Intel Xeon).", "a r²SCAN search for a saddle in VASP, from an elastic band, with the guest's force constants and a descent to its ends, 3 runs (97 atoms): 5,289 to 18,566 s each on 32 vCPUs (AMD EPYC, Intel Xeon).", "PBEsol single points in VASP, with and without spin, 2 runs (97 atoms): 1,600 to 1,908 s each on 16 vCPUs (AMD EPYC)."]}